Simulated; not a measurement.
{"material": "R-3c Ti₂O₃(0001) on Fm-3m SrO(100)", "family": "metals on semiconductors and insulators", "design": {"substrate": "SrO", "film": "Ti2O3", "fit": 1}, "method": "One abrupt interface between two stoichiometric slabs in vacuum, at 0 K, with the film strained to the substrate. Indices are on the axes of each space group's standard setting. Each crystal was relaxed beforehand in r²SCAN+rVV10 in VASP. The learned potential PET-MAD ranked its faces and endings, and with D3 chose the arrangement, and but for magnetic metals and some other magnets set the film's thinning and inner displacements and each slab's far face, which DFT holds as they are. r²SCAN+rVV10 in our DFT code (PAW, 480 eV, dipole correction) relaxed up to 6 Å on each side of the interface, and the same atoms of each slab alone, for up to three pairs of endings. The values are those of the pair with the highest work of separation less the cost of its two cuts, which is the potential's less what the bare slabs gain in DFT. Band edges are those of the unstrained bulk crystals in HSE06, plus any spin–orbit shift from r²SCAN in VASP, lined up by the atoms' potentials in each slab's middle, and followed to the interface along any field there.", "check_against_measurements": {"summary": "The barriers were compared with published measurements on 249 pairs, whatever face was measured and with a pair's two barriers related by its measured gap, and were 0.45 eV off for electrons and 0.53 for holes (root mean square), with the largest misses on wide gaps. Their differences between two substrates under one metal beat predicting none, though for electrons only narrowly without the gaps of over 5 eV, but those between two metals on one substrate didn't: they were 0.44 eV off against 0.38, though 70% of those measured at 0.2 eV or more had the right sign. The works were compared with those of 62 pairs, mostly from liquid drops on ceramics or glass and then raised by 28% (the median by which the solid metals' calculated surface energies exceed their liquids' measured surface tensions), and were 0.76 J/m² too high on average, most of all on nitrides, SiC and diamond, and their differences were worse than predicting none (1.04 against 0.54 J/m²). The dipole is unchecked. Where two metals' barriers were calculated to differ by 0.65 eV or more, the measured difference was typically a third of that, so a ranking of metals is the calculation's, and may not hold in real contacts. The 25 electron barriers that were calculated at 0.6 eV or less, with 1.5 eV or more for holes, were 0.5 eV too low on average. About a fifth of the library was added after this comparison: most of its magnets, ordered alloys and semimetals, every crystal of over 24 atoms, and those with Pr, Nd or a noble gas. Eleven electron barriers with those metals, seven of them Cr's, were then 0.77 eV off, or 0.43 without Cr on BN, which was 2.2 eV too low. Three more were stopped unfinished.", "properties": {"electron barrier": {"bar": "missed, with an error in a change of substrate of 0.63 eV, against a bar of 0.40 and 1.31 for predicting no change", "least_change_taken_as_resolved": "0.65 eV"}, "hole barrier": {"bar": "missed, with an error in a change of substrate of 0.80 eV, against a bar of 0.40 and 1.71 for predicting no change", "least_change_taken_as_resolved": "0.8 eV"}}, "failed": {"a barrier's change between two metals on one substrate": "an error of 0.44 eV, against a bar of 0.40 and 0.38 for predicting no change", "work of separation": "an error in a change of 1.04 J/m², against a bar of 0.45 and 0.54 for predicting no change"}}, "known_limit": "Against measurements of liquid metals on crystals with a gap, this method's works of separation did worse than predicting no change. They are those of ideal, clean faces, and can be many times the measured ones, above all on diamond, SiC and nitrides. Our DFT code often warns that a k-mesh, which is shifted off Γ, lacks the crystal's symmetry. For 107 bulk crystals with that warning, the HSE06 gaps were within 0.1 eV of VASP's. Its effect on the slabs is untested.", "warnings": ["Nothing tests how far the two crystals would react in time, or whether this interface could be grown. Other faces, endings or oxygen contents can give very different values."], "caution": "Some of these results are doubtful; see the notes after them.", "substrate": {"formula": "SrO", "space_group": "Fm-3m", "lattice_lengths_A": [5.149, 5.149, 5.149], "face": "(100)", "cells_in_the_ending": 1, "outer_planes_before_relaxing": "SrO, SrO at 2.6 Å", "on_the_relaxed_bare_face": "each element's outermost atom lies at a depth of 0.0 Å for Sr and 0.1 Å for O", "hse06_gap_eV": 4.77, "r2scan_rvv10_gap_without_spin_orbit_coupling_eV": 3.75, "spin_orbit_coupling_included": true, "bare_ionisation_energy_eV": 4.81, "bare_electron_affinity_eV": 0.04}, "film": {"formula": "Ti2O3", "space_group": "R-3c", "lattice_lengths_A": [5.09, 5.09, 13.769], "face": "(0001)", "cells_in_the_ending": 1, "outer_planes_before_relaxing": "Ti, O₃ at 1.0 Å, Ti at 2.0 Å, Ti at 2.3 Å", "on_the_relaxed_bare_face": "each element's outermost atom lies at a depth of 0.0 Å for Ti and 0.1 Å for O", "note": "The lattice lengths are the unstrained crystal's, and the bare levels the strained film's.", "bare_work_function_eV": 3.69}, "fit": "3 cells of Ti₂O₃(0001) on 5 of SrO(100), with [1-210] along [001], in 66.3 Å² and 160 atoms; the film is strained by +1.2% and −2.7% in the plane and +1.1% along its normal", "values": {"electron_barrier_eV": 1.72, "hole_barrier_eV": 3.05, "work_of_separation_J_per_m2": 1.85, "shortest_distance_across_A": 1.82, "interface_dipole_eV": 1.93}, "standard_errors": {}, "definitions": {"electron_barrier_eV": "The substrate's conduction edge less the Fermi level.", "hole_barrier_eV": "The Fermi level less the substrate's valence edge.", "work_of_separation_J_per_m2": "The energy to part the interface into two relaxed slabs, with the film still strained.", "shortest_distance_across_A": "The shortest distance between an atom of the substrate and one of the film.", "interface_dipole_eV": "How far joining raises the film's levels against the substrate's, from where a common vacuum level puts them."}, "search": ["the learned potential PET-MAD, with D3's dispersion, relaxed 32 placings, and has a work of separation of 1.94 J/m² for this one", "SrO ends, before relaxing and in one cell of its face, in SrO, SrO at 2.6 Å", "Ti₂O₃ ends, before relaxing and in one cell of its face, in Ti, O₃ at 1.0 Å, Ti at 2.0 Å, Ti at 2.3 Å"], "other_endings": [], "bonding": "shortest distance across 1.82 Å (Ti–O, the film's atom first); contacts within 1.17 times their covalent radii and 0.7 Å of both atoms' shortest: Ti–O 3.0 per nm² at 1.82–1.88 Å, O–Sr 16.6 per nm² at 2.64–3.05 Å, Ti–Sr 1.5 per nm² at 3.32 Å", "structure": {"cell_A": [[3.641, 3.641, 0.0], [-10.922, 7.282, 0.0], [0.0, 0.0, 43.2]], "symbols": "Sr O Sr O Sr O Sr O Sr O Sr O Sr O Sr O Sr O Sr O Sr O Sr O Sr O Sr O Sr O Sr O Sr O Sr O Sr O Sr O Sr O Sr O Sr O Sr O Sr O Sr O Sr O Sr O Sr O Sr O Sr O Sr O Sr O Sr O Sr O Ti O O O Ti Ti O O O Ti Ti O O O Ti Ti O O O Ti Ti O O O Ti Ti O O O Ti Ti O O O Ti Ti O O O Ti Ti O O O Ti Ti O O O Ti Ti O O O Ti Ti O O O Ti Ti O O O Ti Ti O O O Ti Ti O O O Ti Ti O O O Ti Ti O O O Ti Ti O O O Ti", "substrate_atoms": 70, "positions_from_the_learned_potential_A": [[-7.28, 7.28, 6.55], [-5.46, 9.1, 6.62], [-5.46, 9.1, 9.1], [-7.28, 7.28, 9.1], [-7.28, 7.28, 11.68], [-5.46, 9.1, 11.68], [-5.46, 9.1, 14.26], [-7.28, 7.28, 14.26], [-7.28, 7.28, 16.83], [-5.46, 9.1, 16.83], [-5.43, 9.06, 19.41], [-7.32, 7.31, 19.42], [-7.1, 7.05, 22.13], [-5.46, 9.06, 21.8], [-3.64, 3.64, 6.55], [-1.82, 5.46, 6.62], [-1.82, 5.46, 9.1], [-3.64, 3.64, 9.1], [-3.64, 3.64, 11.68], [-1.82, 5.46, 11.68], [-1.82, 5.46, 14.26], [-3.64, 3.64, 14.26], [-3.64, 3.64, 16.83], [-1.82, 5.46, 16.83], [-1.87, 5.5, 19.37], [-3.61, 3.6, 19.41], [-3.85, 3.79, 22.03], [-1.86, 5.47, 21.73], [-3.64, 7.28, 6.55], [-5.46, 5.46, 6.62], [-5.46, 5.46, 9.1], [-3.64, 7.28, 9.1], [-3.64, 7.28, 11.68], [-5.46, 5.46, 11.68], [-5.46, 5.46, 14.26], [-3.64, 7.28, 14.26], [-3.64, 7.28, 16.83], [-5.46, 5.46, 16.83], [-5.48, 5.46, 19.35], [-3.65, 7.28, 19.37], [-3.64, 7.25, 22.09], [-5.47, 5.43, 21.73], [3.64, 3.64, 6.55], [-9.1, 9.1, 6.62], [1.82, 1.82, 9.1], [-0.0, 0.0, 9.1], [0.0, 0.0, 11.68], [1.82, 1.82, 11.68], [1.82, 1.82, 14.26], [0.0, 0.0, 14.26], [0.0, 0.0, 16.83], [-9.1, 9.1, 16.83], [-9.07, 9.08, 19.4], [-0.03, 0.04, 19.54], [-7.09, 10.77, 22.05], [-9.01, 9.02, 22.22], [-0.0, 3.64, 6.55], [-1.82, 1.82, 6.62], [-1.82, 1.82, 9.1], [-0.0, 3.64, 9.1], [-0.0, 3.64, 11.68], [-1.82, 1.82, 11.68], [-1.82, 1.82, 14.26], [-0.0, 3.64, 14.26], [-0.0, 3.64, 16.83], [-1.82, 1.82, 16.83], [-1.82, 1.85, 19.41], [0.06, 3.62, 19.52], [-0.13, 3.9, 22.01], [-1.79, 1.92, 22.16], [-6.3, 6.61, 36.65], [-5.05, 7.81, 36.16], [-5.93, 4.92, 36.12], [-3.1, 5.86, 36.1], [-5.45, 9.44, 35.07], [-3.5, 7.48, 34.93], [-7.53, 5.43, 33.78], [-6.64, 8.37, 33.83], [-4.63, 6.22, 33.85], [-6.3, 6.68, 32.79], [-5.46, 9.52, 32.52], [-7.83, 7.07, 31.5], [-5.17, 7.82, 31.49], [-5.91, 5.15, 31.49], [-3.46, 7.51, 30.49], [-6.29, 6.68, 30.18], [-1.91, 7.12, 29.16], [-4.58, 6.38, 29.17], [-7.48, 5.4, 29.18], [-5.49, 9.54, 28.14], [-3.46, 7.49, 27.94], [-5.88, 5.02, 26.71], [-8.02, 6.97, 26.81], [-5.11, 7.95, 26.76], [-6.44, 6.83, 25.62], [-5.69, 9.39, 25.42], [-4.78, 6.32, 24.6], [-7.59, 5.53, 24.53], [-7.14, 8.38, 24.45], [-3.49, 7.52, 25.45], [-1.45, 5.4, 36.65], [-3.83, 2.96, 36.16], [-1.08, 3.71, 36.12], [1.76, 4.64, 36.1], [-4.23, 4.58, 35.07], [-2.29, 2.63, 34.93], [-2.68, 4.22, 33.78], [-1.79, 7.16, 33.83], [0.23, 5.01, 33.85], [-1.44, 5.47, 32.79], [-4.25, 4.66, 32.52], [-2.98, 5.86, 31.5], [-3.95, 2.96, 31.49], [-1.05, 3.93, 31.49], [-2.25, 2.65, 30.49], [-1.43, 5.47, 30.18], [-0.7, 2.26, 29.16], [0.27, 5.16, 29.17], [-2.62, 4.19, 29.18], [-4.29, 4.65, 28.07], [-2.26, 2.72, 27.84], [-0.97, 3.87, 26.85], [-3.14, 5.84, 26.72], [-3.94, 3.05, 26.75], [-1.48, 5.34, 25.54], [-4.22, 4.58, 25.47], [0.02, 5.14, 24.32], [-2.54, 3.98, 24.45], [-1.88, 7.06, 24.5], [-1.92, 2.2, 24.01], [-0.24, 0.54, 36.65], [1.02, 1.75, 36.16], [-7.15, 9.78, 36.12], [-7.95, 7.07, 36.1], [0.62, 3.37, 35.07], [-8.36, 8.7, 34.93], [2.18, 3.01, 33.78], [-0.57, 2.3, 33.83], [-9.48, 7.43, 33.85], [-0.23, 0.61, 32.79], [0.61, 3.45, 32.52], [1.88, 4.65, 31.5], [0.9, 1.75, 31.49], [-7.12, 10.0, 31.49], [-8.31, 8.72, 30.49], [-0.22, 0.61, 30.18], [-6.77, 8.33, 29.16], [-9.44, 7.59, 29.17], [2.23, 2.98, 29.18], [0.56, 3.48, 28.2], [-8.28, 8.71, 27.85], [-7.05, 9.99, 26.82], [1.87, 4.56, 27.1], [1.07, 2.02, 26.77], [-0.26, 0.8, 25.83], [0.7, 3.8, 25.65], [-9.7, 7.42, 24.52], [2.32, 3.59, 24.34], [-0.01, 2.34, 24.42], [-8.91, 9.02, 24.02]], "relaxed_positions_A": [[-7.28, 7.28, 6.55], [-5.46, 9.1, 6.62], [-5.46, 9.1, 9.1], [-7.28, 7.28, 9.1], [-7.28, 7.28, 11.68], [-5.46, 9.1, 11.68], [-5.46, 9.1, 14.26], [-7.28, 7.28, 14.26], [-7.28, 7.28, 16.83], [-5.46, 9.1, 16.83], [-5.43, 9.05, 19.4], [-7.32, 7.3, 19.39], [-7.11, 7.04, 22.11], [-5.47, 9.06, 21.78], [-3.64, 3.64, 6.55], [-1.82, 5.46, 6.62], [-1.82, 5.46, 9.1], [-3.64, 3.64, 9.1], [-3.64, 3.64, 11.68], [-1.82, 5.46, 11.68], [-1.82, 5.46, 14.26], [-3.64, 3.64, 14.26], [-3.64, 3.64, 16.83], [-1.82, 5.46, 16.83], [-1.87, 5.5, 19.37], [-3.61, 3.6, 19.39], [-3.84, 3.79, 22.03], [-1.85, 5.47, 21.73], [-3.64, 7.28, 6.55], [-5.46, 5.46, 6.62], [-5.46, 5.46, 9.1], [-3.64, 7.28, 9.1], [-3.64, 7.28, 11.68], [-5.46, 5.46, 11.68], [-5.46, 5.46, 14.26], [-3.64, 7.28, 14.26], [-3.64, 7.28, 16.83], [-5.46, 5.46, 16.83], [-5.47, 5.46, 19.35], [-3.65, 7.28, 19.35], [-3.64, 7.26, 22.12], [-5.47, 5.43, 21.72], [3.64, 3.64, 6.55], [-9.1, 9.1, 6.62], [1.82, 1.82, 9.1], [-0.0, 0.0, 9.1], [0.0, 0.0, 11.68], [1.82, 1.82, 11.68], [1.82, 1.82, 14.26], [0.0, 0.0, 14.26], [0.0, 0.0, 16.83], [-9.1, 9.1, 16.83], [-9.07, 9.07, 19.42], [-0.03, 0.04, 19.53], [-7.1, 10.77, 22.06], [-9.0, 9.0, 22.21], [-0.0, 3.64, 6.55], [-1.82, 1.82, 6.62], [-1.82, 1.82, 9.1], [-0.0, 3.64, 9.1], [0.0, 3.64, 11.68], [-1.82, 1.82, 11.68], [-1.82, 1.82, 14.26], [0.0, 3.64, 14.26], [0.0, 3.64, 16.83], [-1.82, 1.82, 16.83], [-1.82, 1.86, 19.43], [0.06, 3.62, 19.53], [-0.13, 3.88, 22.03], [-1.84, 1.95, 22.2], [-6.32, 6.62, 36.65], [-5.07, 7.83, 36.15], [-5.95, 4.94, 36.11], [-3.12, 5.87, 36.09], [-5.47, 9.45, 35.06], [-3.52, 7.5, 34.93], [-7.55, 5.45, 33.78], [-6.66, 8.38, 33.82], [-4.65, 6.24, 33.84], [-6.32, 6.7, 32.79], [-5.48, 9.53, 32.51], [-7.85, 7.09, 31.5], [-5.19, 7.83, 31.49], [-5.93, 5.16, 31.48], [-3.48, 7.52, 30.48], [-6.31, 6.7, 30.17], [-1.93, 7.14, 29.16], [-4.6, 6.39, 29.17], [-7.5, 5.42, 29.17], [-5.52, 9.59, 28.16], [-3.46, 7.49, 27.95], [-5.91, 5.01, 26.73], [-8.05, 6.97, 26.8], [-5.09, 7.99, 26.81], [-6.43, 6.87, 25.63], [-5.67, 9.37, 25.42], [-4.75, 6.3, 24.59], [-7.58, 5.56, 24.45], [-7.12, 8.36, 24.41], [-3.57, 7.58, 25.43], [-1.47, 5.41, 36.65], [-3.85, 2.98, 36.15], [-1.1, 3.73, 36.11], [1.74, 4.66, 36.09], [-4.25, 4.6, 35.06], [-2.31, 2.65, 34.93], [-2.7, 4.24, 33.78], [-1.81, 7.17, 33.82], [0.21, 5.02, 33.84], [-1.46, 5.48, 32.79], [-4.27, 4.68, 32.51], [-3.0, 5.88, 31.5], [-3.97, 2.98, 31.49], [-1.07, 3.95, 31.48], [-2.27, 2.67, 30.48], [-1.45, 5.48, 30.17], [-0.72, 2.28, 29.16], [0.25, 5.18, 29.17], [-2.64, 4.21, 29.17], [-4.29, 4.68, 28.08], [-2.27, 2.7, 27.84], [-0.96, 3.86, 26.83], [-3.15, 5.85, 26.76], [-3.93, 3.1, 26.77], [-1.53, 5.36, 25.59], [-4.24, 4.59, 25.48], [0.0, 5.11, 24.37], [-2.58, 4.02, 24.45], [-1.91, 7.06, 24.53], [-1.96, 2.25, 24.06], [-0.26, 0.56, 36.65], [1.0, 1.76, 36.15], [-7.17, 9.79, 36.11], [-7.97, 7.09, 36.09], [0.6, 3.38, 35.06], [-8.38, 8.71, 34.93], [2.16, 3.02, 33.78], [-0.59, 2.32, 33.82], [-9.5, 7.45, 33.84], [-0.25, 0.63, 32.79], [0.59, 3.47, 32.51], [1.86, 4.66, 31.5], [0.88, 1.76, 31.49], [-7.14, 10.02, 31.48], [-8.33, 8.74, 30.48], [-0.24, 0.63, 30.17], [-6.79, 8.35, 29.16], [-9.46, 7.61, 29.17], [2.21, 2.99, 29.17], [0.55, 3.49, 28.21], [-8.28, 8.7, 27.81], [-7.05, 9.99, 26.84], [1.84, 4.58, 27.09], [1.07, 2.01, 26.76], [-0.27, 0.8, 25.79], [0.71, 3.79, 25.64], [-9.73, 7.41, 24.5], [2.29, 3.53, 24.34], [-0.06, 2.33, 24.42], [-8.88, 8.97, 24.02]], "largest_force_eV_per_A": 0.076}, "notes_on_the_results": {"warnings": ["The joined cell has rearranged, moving an atom of Ti in Ti₂O₃ by 1.9 Å, and another search could end elsewhere.", "Alone, the slab of Ti₂O₃ has rearranged, moving an atom of Ti by 1.8 Å, much as in the joined cell. Its bare levels are that slab's, and the work is measured against it."]}, "run_times": ["structure search with the learned potential PET-MAD and D3 (160 atoms): 251 s on 16 vCPUs (AMD EPYC).", "r²SCAN+rVV10 potentials and edges of a bulk crystal in our DFT code (2 atoms): 6 s on 16 vCPUs (Intel Xeon).", "HSE06 band edges of a bulk crystal in our DFT code (2 atoms): 6 s on 16 vCPUs (Intel Xeon).", "r²SCAN+rVV10 relaxation of a slab in our DFT code, 3 runs (160 atoms): 2,437 to 5,875 s each on 16 vCPUs (Intel Xeon).", "r²SCAN+rVV10 single point of a slab in our DFT code (160 atoms): 1,083 s on 60 vCPUs (Intel Xeon).", "r²SCAN+rVV10 relaxation of a slab in our DFT code, 2 runs (70 to 90 atoms): 42 to 469 s each on 16 vCPUs (AMD EPYC, Intel Xeon).", "r²SCAN+rVV10 single point of a slab in our DFT code, 2 runs (70 to 90 atoms): 71 to 230 s each on 16 vCPUs (AMD EPYC, Intel Xeon)."]}